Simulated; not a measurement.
{"subject": "a clean grain boundary", "material": "TiN (rock salt)", "boundary": "Σ11 (332)[1-10] symmetric tilt boundary", "method": "Plane-wave PAW DFT in our DFT code, at 0 K, without vibrations or spin–orbit coupling. The cell is a periodic bicrystal of 216 atoms, with two equivalent boundaries about 13 Å apart. r²SCAN relaxed its atoms (to 0.01 eV/Å, from a shaken start in place of the program's test for saddles) and its third vector, with the other two held at r²SCAN's bulk lattice. The boundary's energy is the bicrystal's excess over the perfect crystal, on the same k-points in the plane. The work of separation is the energy to part one boundary into two faces in the same repeat, so it has no plastic work and no larger reconstruction. The faces are as the cut leaves them, and may keep part of the boundary. r²SCAN relaxed the faces on a coarser mesh, and their energy is on the bicrystal's. The values in PBEsol and RPBE are single points on r²SCAN's structures, scaled evenly to each method's own bulk volume. The bicrystal's mesh has 48 k-points, a Gaussian smearing of 0.15 eV is extrapolated to none, and the smooth cutoff's middle is 510 eV in r²SCAN, 480 eV in PBEsol and 480 eV in RPBE. The search for lower electronic states was on for these energies.", "search": "Potentials only proposed the structures. 2,663 trials, many with annealing, varied the grains' slide and the boundary's number of atoms, in repeats of up to 2 coincidence cells, at the crystal's own composition. Most ran on the learned potential NEP89, and the learned potential PET-MAD ranked the best. The first two searches, which were independent, ended on the same energy. r²SCAN relaxed 4 candidates, and this is the lowest that ended soundly, or the simplest within 0.003 J/m² plus 0.7% of it. The cut is the weakest that the potential found among 147 flat and wavy ones.", "lab_check": "Our energies of conducting compounds' boundaries have no lab check, as we found no usable measurement.", "our_tests": "These are of samples from all our crystals. Of 62 boundaries searched again, about three times as long and from other seeds, 4 fell by 3 to 5% in energy and no other by over 1%. In 30, grains 1.7 times as thick changed the energy by 1.3% on average (at most 6.5%), and the excess volume by 0.03 Å (10% of its mean). Relaxing 13 again, with no symmetry and the program's own tolerances and test for saddles, left 12 within 0.5%, while one grain of the other transformed. On six, VASP's r²SCAN was within 3% of our DFT code's in the work of separation, and in the energy within 4%, or 0.003 J/m² for a twin of 0.02.", "doubts": ["Its work of separation is an upper bound, as a larger repeat or a further search may find a weaker cut."], "geometry": {"relation": "The upper grain is the lower one turned by 180° about the boundary's normal.", "disorientation_deg": 50.5, "lower_grain's_directions": {"x": "[1-10]", "y": "[11-3]"}, "r²SCAN_lattice_constants_A": [4.232, 4.232, 4.232], "in_series": ["symmetric tilt about [1-10], at 129.5° (the tilt angle, which is 0° on (001))", "the misorientation of the (113) twin, on other planes through [1-10], at 90.0° (the plane's inclination to (113))"]}, "boundary_energy_J_m2": {"r²SCAN": 2.305, "PBEsol": 2.376, "RPBE": 1.964}, "work_of_separation_J_m2": {"r²SCAN": 3.48, "PBEsol": 3.74, "RPBE": 2.62}, "agreement": "The methods agree on the sign of the boundary's energy, and span 18% of r²SCAN's value. The methods agree on the sign of the work of separation, and span 32% of r²SCAN's value.", "r²SCAN_plain_faces": {"about": "r²SCAN relaxed the perfect crystal's slab, 14 Å thick or more and in its smallest repeat, at the flat cut on this plane that the potential found weakest. Where the grains' planes differ, it's the mean of their two slabs. They weren't rebuilt, and here lie well above the faces that the boundary's own cut leaves. The work to those faces is the work of that cleaving less the boundary's energy.", "work_of_cleaving_the_perfect_crystal_J_m2": 6.53, "work_of_separation_to_those_faces_J_m2": 4.23}, "r²SCAN_form": {"about": "A bond joins unlike atoms within 2.64 Å, so any between like atoms go uncounted. An atom is disturbed if its nearest shells, of twelve or more atoms, lie, as a root mean square, over a tenth of the shortest bond from their places in either grain. A hole's radius is the distance from its middle to the nearest nucleus. Counts are for one boundary.", "excess_volume_A3_per_A2": 0.46, "repeat_in_coincidence_cells": 2, "repeat's_area_A2": 84.0, "the_boundary's_plane_is": "no mirror or glide plane", "disturbed_atoms_per_nm2": 54.8, "net_bonds_missing_per_nm2": 14.3, "bonds_cut_in_separation_per_nm2": 27.4, "shortest_distances_A": {"bicrystal": {"N–N": 2.5, "N–Ti": 1.96, "Ti–Ti": 2.56}, "bulk": {"N–N": 2.99, "N–Ti": 2.12, "Ti–Ti": 2.99}}, "roomiest_hole's_radius_A": {"bicrystal": 2.11, "bulk": 1.83}}, "r²SCAN_sites": {"about": "The 12 most disturbed of the boundary's unlike sites, and then the bulk's.", "columns": ["element", "height_over_the_boundary_A", "in_each_repeat", "bonds", "shortest_bond_A", "mean_bond_A", "voronoi_volume_A3", "bader_charge_e"], "rows": [["Ti", 0.1, 1, 5, 1.99, 2.07, 10.6, 1.58], ["Ti", 0.1, 1, 5, 1.99, 2.07, 10.6, 1.58], ["N", 0.06, 1, 5, 2.0, 2.05, 10.3, -1.67], ["N", 0.08, 1, 5, 1.97, 2.04, 10.1, -1.67], ["Ti", 0.08, 2, 6, 2.18, 2.21, 11.1, 1.69], ["Ti", -0.75, 1, 4, 1.97, 2.02, 12.6, 1.72], ["Ti", 0.94, 1, 4, 1.96, 2.0, 12.6, 1.74], ["N", 0.07, 2, 6, 2.16, 2.23, 11.0, -1.75], ["N", -0.69, 1, 4, 1.96, 2.02, 12.0, -1.63], ["N", -0.68, 1, 4, 1.96, 2.02, 11.9, -1.63], ["N", 1.34, 2, 6, 2.06, 2.1, 9.1, -1.83], ["Ti", -1.23, 2, 6, 2.02, 2.11, 9.2, 1.83], ["Ti", "bulk", null, 6, 2.12, 2.12, 9.5, 1.83], ["N", "bulk", null, 6, 2.12, 2.12, 9.5, -1.83]]}, "r²SCAN_other_forms": [{"repeat_in_coincidence_cells": 1, "boundary_energy_J_m2": 2.345, "excess_volume_A3_per_A2": 0.4}, {"repeat_in_coincidence_cells": 1, "boundary_energy_J_m2": 2.359, "excess_volume_A3_per_A2": 0.45}], "r²SCAN_structure": {"about": "The relaxed bicrystal, in Cartesian Å. One boundary lies at z = 12.64, and the other at about 0.", "cell": [[5.985, 0.0, 0.0], [2.993, 14.037, 0.0], [0.0, 0.0, 25.277]], "atoms": ["N 5.24 5.07 0.06", "N 3.74 7.61 0.07", "N 6.73 7.62 0.07", "N 2.24 5.12 0.08", "Ti 3.73 0.48 0.08", "Ti 0.76 0.48 0.08", "Ti 5.24 11.95 0.10", "Ti 8.23 11.95 0.10", "Ti 2.24 3.34 0.94", "Ti 6.71 5.76 1.32", "Ti 3.76 5.76 1.33", "N 3.75 12.74 1.34", "N 6.73 12.74 1.34", "Ti 5.24 8.33 1.45", "Ti 2.25 8.36 1.45", "N 2.25 1.30 1.48", "N 5.24 1.24 1.54", "N 6.79 3.88 2.16", "N 3.68 3.89 2.16", "Ti 3.74 10.94 2.37", "Ti 6.73 10.94 2.37", "N 2.24 6.52 2.55", "Ti 5.24 13.50 2.55", "N 5.24 6.52 2.56", "Ti 8.23 13.43 2.57", "Ti 3.79 1.97 2.86", "Ti 0.71 1.97 2.87", "N 3.74 9.01 2.92", "N 6.73 9.01 2.92", "Ti 5.24 4.47 3.43", "N 5.24 11.59 3.57", "Ti 2.24 4.54 3.57", "N 8.23 11.58 3.57", "Ti 3.74 7.17 3.84", "Ti 6.73 7.17 3.84", "N 3.74 0.09 3.91", "N 0.75 0.09 3.91", "N 5.24 2.60 4.32", "N 2.24 2.61 4.32", "Ti 2.25 9.63 4.37", "Ti 5.23 9.62 4.37", "N 3.75 5.19 4.80", "N 6.72 5.19 4.81", "Ti 3.74 12.20 4.88", "Ti 6.73 12.20 4.89", "N 2.24 7.72 5.25", "N 5.24 7.72 5.25", "Ti 5.24 0.74 5.26", "Ti 2.24 0.75 5.28", "Ti 3.74 3.24 5.71", "Ti 0.75 3.24 5.71", "N 6.73 10.28 5.75", "N 3.74 10.28 5.75", "Ti 5.24 5.79 6.12", "Ti 2.24 5.81 6.16", "N 8.23 12.86 6.21", "N 5.24 12.86 6.22", "Ti 3.74 8.37 6.59", "N 0.75 1.34 6.62", "N 3.74 1.34 6.62", "Ti 6.73 8.39 6.63", "N 2.24 3.91 7.05", "N 5.24 3.91 7.05", "Ti 5.23 10.93 7.11", "Ti 8.24 10.94 7.12", "N 6.73 6.46 7.50", "N 3.74 6.46 7.50", "Ti 3.74 13.47 7.56", "Ti 6.73 13.48 7.57", "Ti 5.24 2.01 7.93", "Ti 2.24 2.01 7.94", "N 5.25 9.00 7.95", "N 2.23 9.00 7.95", "Ti 6.74 4.56 8.42", "Ti 3.74 4.55 8.42", "N 6.73 11.59 8.47", "N 3.74 11.59 8.48", "Ti 5.24 7.08 8.86", "Ti 2.24 7.08 8.87", "N 2.24 0.08 8.91", "N 5.24 0.08 8.91", "Ti 3.74 9.64 9.21", "N 3.74 2.64 9.28", "N 0.75 2.63 9.29", "Ti 6.73 9.70 9.34", "N 5.24 5.20 9.79", "N 2.24 5.21 9.79", "Ti 5.27 12.19 9.91", "Ti 8.19 12.19 9.92", "N 6.73 7.69 10.17", "N 3.74 7.69 10.17", "Ti 3.74 0.74 10.24", "Ti 0.75 0.67 10.27", "N 5.18 10.28 10.65", "N 2.30 10.28 10.65", "Ti 5.24 3.33 10.66", "Ti 2.24 3.33 10.66", "N 6.73 12.91 11.22", "Ti 3.74 5.74 11.23", "Ti 6.74 5.75 11.24", "N 3.74 12.84 11.30", "Ti 2.23 8.41 11.40", "Ti 5.25 8.41 11.41", "N 5.24 1.39 11.48", "N 2.24 1.39 11.48", "Ti 3.74 10.80 11.89", "N 3.74 3.92 11.95", "N 6.73 3.92 11.96", "N 3.74 8.97 12.70", "N 2.25 6.42 12.71", "N 5.23 6.42 12.71", "N 6.73 8.92 12.71", "Ti 5.24 13.55 12.72", "Ti 8.22 13.55 12.72", "Ti 0.75 2.09 12.74", "Ti 3.74 2.09 12.73", "Ti 6.73 10.69 13.58", "Ti 2.26 8.28 13.96", "Ti 5.22 8.27 13.96", "N 5.23 1.29 13.98", "N 2.25 1.29 13.98", "Ti 3.74 5.70 14.09", "Ti 6.73 5.67 14.09", "N 6.73 12.74 14.12", "N 3.74 12.80 14.18", "N 5.30 10.15 14.80", "N 2.18 10.15 14.80", "Ti 5.23 3.10 15.01", "Ti 2.25 3.10 15.01", "N 6.73 7.52 15.19", "Ti 3.74 0.53 15.19", "N 3.74 7.51 15.19", "Ti 0.75 0.60 15.21", "Ti 5.19 12.07 15.50", "Ti 8.27 12.07 15.51", "N 5.24 5.02 15.56", "N 2.25 5.02 15.56", "Ti 3.74 9.56 16.07", "N 3.74 2.44 16.21", "Ti 6.73 9.50 16.21", "N 0.75 2.46 16.21", "Ti 5.23 6.86 16.48", "Ti 2.25 6.86 16.48", "N 5.24 13.94 16.55", "N 8.23 13.95 16.55", "N 3.74 11.43 16.96", "N 6.73 11.43 16.96", "Ti 6.73 4.41 17.00", "Ti 3.74 4.42 17.01", "N 5.22 8.85 17.44", "N 2.26 8.85 17.45", "Ti 5.23 1.84 17.52", "Ti 2.25 1.84 17.53", "N 6.74 6.32 17.89", "N 3.74 6.31 17.89", "Ti 3.74 13.29 17.90", "Ti 6.73 13.29 17.92", "Ti 5.24 10.79 18.34", "Ti 8.23 10.79 18.35", "N 2.24 3.75 18.39", "N 5.24 3.75 18.39", "Ti 3.74 8.25 18.76", "Ti 6.73 8.23 18.80", "N 0.75 1.18 18.85", "N 3.74 1.18 18.85", "Ti 5.24 5.66 19.23", "N 8.23 12.69 19.25", "N 5.24 12.69 19.26", "Ti 2.24 5.65 19.27", "N 6.73 10.13 19.69", "N 3.74 10.13 19.69", "Ti 3.75 3.10 19.75", "Ti 0.74 3.10 19.76", "N 2.25 7.58 20.14", "N 5.23 7.58 20.14", "Ti 5.24 0.56 20.20", "Ti 2.24 0.55 20.21", "Ti 3.74 12.03 20.56", "Ti 6.74 12.03 20.57", "N 3.73 5.03 20.59", "N 6.75 5.04 20.59", "Ti 2.24 9.48 21.06", "Ti 5.24 9.49 21.06", "N 2.24 2.44 21.11", "N 5.24 2.44 21.12", "Ti 3.74 6.96 21.50", "Ti 6.74 6.96 21.51", "N 6.73 13.96 21.55", "N 3.74 13.96 21.55", "Ti 5.24 4.40 21.85", "N 5.24 11.40 21.92", "N 8.23 11.41 21.93", "Ti 2.25 4.33 21.98", "N 3.74 8.83 22.43", "N 6.73 8.83 22.43", "Ti 3.71 1.85 22.55", "Ti 0.79 1.85 22.56", "N 2.25 6.35 22.81", "N 5.24 6.34 22.81", "Ti 5.24 13.29 22.88", "Ti 8.23 13.37 22.91", "N 3.79 3.76 23.28", "N 6.68 3.76 23.28", "Ti 3.74 10.71 23.29", "Ti 6.74 10.71 23.30", "N 2.25 1.12 23.86", "Ti 5.24 8.30 23.87", "Ti 2.24 8.29 23.88", "N 5.24 1.20 23.94", "Ti 6.75 5.63 24.04", "Ti 3.73 5.63 24.04", "N 3.74 12.65 24.12", "N 6.74 12.65 24.12", "Ti 5.24 3.24 24.53", "N 5.24 10.12 24.59", "N 2.24 10.12 24.60"]}, "notes_on_the_results": {"doubts": ["In r²SCAN, PBEsol and RPBE the cleaved cell is spin-polarised."]}, "run_times": ["search for the boundary's low forms, on the learned potential NEP89 (in LAMMPS) and the learned potential PET-MAD, 4 runs: 1,064 to 1,525 s each on 16 vCPUs (AMD EPYC, Intel Xeon).", "r²SCAN relaxation of the bulk, in our DFT code (2 atoms): 16 s on 16 vCPUs (AMD EPYC).", "r²SCAN relaxation of one form of the boundary, with single points of it and of the perfect crystal, in our DFT code (216 atoms): 750 s on 32 vCPUs (Intel Xeon).", "r²SCAN relaxation of one form of the boundary, with single points of it and of the perfect crystal, in our DFT code, 3 runs (108 to 112 atoms): 498 to 861 s each on 16 vCPUs (AMD EPYC 9755, Intel Xeon).", "r²SCAN single points of the bicrystal and the perfect crystal, in our DFT code (216 atoms): 3,236 s on 32 vCPUs (AMD EPYC).", "search for the weakest cut, on the learned potential PET-MAD (216 atoms): 211 s on 16 vCPUs (AMD EPYC).", "r²SCAN relaxation and single point of the cleaved cell, in our DFT code, in which at least one calculation stopped for want of memory (216 atoms): 3,837 s on 32 vCPUs (Intel Xeon).", "r²SCAN relaxation and single point of the cleaved cell, in our DFT code, 2 runs (64 to 216 atoms): 96 to 788 s each on one H100.", "PBEsol relaxation of the bulk, in our DFT code (2 atoms): 14 s on 16 vCPUs (AMD EPYC).", "PBEsol single points of the bicrystal and the perfect crystal, in our DFT code (216 atoms): 55 s on one H100.", "PBEsol single point of the cleaved cell, in our DFT code (216 atoms): 133 s on one H100.", "RPBE relaxation of the bulk, in our DFT code (2 atoms): 17 s on 16 vCPUs (AMD EPYC).", "RPBE single points of the bicrystal and the perfect crystal, in our DFT code (216 atoms): 55 s on one H100.", "RPBE single point of the cleaved cell, in our DFT code (216 atoms): 207 s on one H100.", "r²SCAN single points of the bicrystal and the perfect crystal, in our DFT code, 2 runs (58 to 108 atoms): 37 to 69 s each on one H100.", "search for the perfect crystal's weakest flat cut, on the learned potential PET-MAD (64 atoms): 28 s on 8 vCPUs (Intel Xeon)."]}